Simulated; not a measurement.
{"formula": "Rb2CePd3S6", "space_group": "Fmmm", "property": "Bader charges", "method": {"name": "r²SCAN+rVV10, with Bader's analysis of the density", "program": "our DFT code", "known_error": "In our tests on over 100 crystals, our DFT code's and VASP's mean charges of an element differed by 0.01 e in the median, and by about 0.3 e at most, in perchlorates, where our DFT code's match a calculation with all the electrons."}, "notes": ["A Bader charge is not an oxidation state: in a salt it's usually smaller, and in an alloy it also counts how the atoms share the space.", "Our own script averages the atoms' charges, and gives any maximum of the density on a bond between two like atoms of a non-metal or metalloid to those atoms.", "The remaining notes are on the crystal's structure and ground state.", "r²SCAN leaves the 4f electron of trivalent Ce at the Fermi level, which can make an insulator a metal. A partly filled 4f shell has several states in r²SCAN, and a calculation can end in one that is up to 0.1 eV per atom above the lowest."], "caution": "The crystal's structure or ground state is in some doubt; see the notes after the results.", "structure": {"cell": {"a": 9.781, "b": 14.294, "c": 16.963}, "sites": [["Rb", "8f", 0.25, 0.25, 0.25], ["Rb", "8h", 0, 0.2037, 0], ["Ce", "8i", 0, 0, 0.3313], ["Pd", "8g", 0.3241, 0, 0], ["Pd", "16n", 0.1606, 0, 0.1558], ["S", "16m", 0, 0.1118, 0.1972], ["S", "32p", 0.1933, 0.1128, 0.4005]], "relaxed_in": "r²SCAN+rVV10", "starting_structure": "a guess, made by putting other elements into another crystal's structure, and relaxing or resizing it with learned potentials"}, "values": {"mean_charges_e": {"Rb": 0.84, "Ce": 1.9, "Pd": 0.28, "S": -0.74}, "mean_basin_volumes_Å3": {"Rb": 27.2, "Ce": 18.1, "Pd": 19.7, "S": 27.4}}, "ground_state": {"method": "r²SCAN+rVV10", "program": "our DFT code", "energy_above_hull_meV_per_atom": 0, "magnetic_order": "none"}, "notes_on_the_results": {"notes": ["The remaining notes are on the crystal's structure and ground state.", "At its size, the gap in r²SCAN+rVV10 is typically 20 to 40% too narrow, by our tests, and can be under half the real one.", "Its Ce comes out tetravalent, with no moment, which is doubtful in a compound without N, O, F or Cl: in our tests Ce was trivalent in all 30 such compounds that had a gap and a measured structure, though most of their formulas ask for that. So the real crystal, if it exists, may have moments on Ce, and then a narrower gap or none, whatever the method's usual error."]}, "run_times": {"this_property": ["Our DFT code, r²SCAN+rVV10 single point with Bader charges (24 atoms, 72 k-points): 60 s on 16 vCPUs (Intel Xeon)."]}}